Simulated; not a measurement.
{"title": "Diffusion of Cl through Nb₄N₃, as an interstitial", "series": ["Cl in conducting nitrides, between the sites", "Light impurities in Nb₄N₃, between the sites"], "method": "Plane-wave PAW DFT in VASP 6.6.1, in a neutral periodic cell of the ideal crystal, of fixed size, with no spin–orbit coupling. The supercells have no spin, though PBEsol tested the guest's main structures for a moment. The learned potentials PET-OMat-S 1.0 and PET-MAD-S 1.6 proposed structures and shaped the optimiser's steps, and give none of the values. r²SCAN relaxed them with quicker settings: a coarse 2×2×2 k-mesh, a smearing of 0.2 eV, a cutoff of 400 eV, and softer PAW datasets, some with fewer semicore shells. Those also gave the guest's force constants, by central differences with the host held still. Its final energies are single points at 500 eV, with the recommended or harder datasets, on a 5×5×5 mesh in the coarse mesh's density (Harris's energy), extrapolated from a smearing of 0.1 eV to none. For those each structure was given any symmetry that it had within 0.1 Å, and stretched to those datasets' lattice, which was relaxed at 800 eV. r²SCAN+rVV10, PBEsol and RPBE gave single points at those structures on the coarse mesh, stretched to each one's own lattice (for r²SCAN+rVV10 only to first order, by the pressure), and take r²SCAN's correction for the mesh and its force constants. Each relaxed its own gases and elements.", "search": "Between them the potentials found 51 forms and tried 203 paths. r²SCAN's runs on those that could matter numbered 67 for single points, 1 for relaxations and 5 for searches for saddles. Each new saddle that converged was followed down to its ends. Twenty random cases were searched again, harder and from another seed but with the same potentials. They gave no path that was over 0.02 eV (1%) lower. The guest may push out a host atom that stays near, but the crystal has no other defect. In a real film, grain boundaries are often much faster than the lattice.", "definitions": "A migration barrier is the highest saddle of the lowest path found on which the guest can travel without end in those directions, over its lowest form. Directions are on the conventional cell's three axes. The diffusivity is a lone interstitial's, from harmonic transition-state theory for each hop found, summed over the crystal's network of them. It counts only the guest's own vibrations, and leaves out the host's, tunnelling, recrossing, expansion, melting and changes of phase. The theory fails where a barrier is under a few kT, and an error of 0.1 eV is 0.75 decades at 400 °C. The activation energy and D₀ are those of the tangent to ln D against 1/kT. The permeability is the interstitials' steady flux times a film's thickness, with 1 bar of each named gas on one side and no guest on the other. It assumes a dilute solution, surfaces in equilibrium with the gases, and that no compound of the guest forms, so under a reactive gas it's only a coefficient, to be scaled down to the guest's real activity. A relaxation volume is the defect's swelling of the crystal at a fixed shape: the rise in the cell's pressure times its volume, over the bulk modulus for an even scaling of the perfect crystal. A free crystal's can differ much where the crystal is anisotropic or its atoms shift under pressure, and a small one even in sign. The strain energy is roughly what the even swelling would release, and hasn't been taken off.", "known_errors": "We found no sound measurement for this sort of guest and host, so these values are unchecked. In tests, a still finer mesh moved barriers by up to 0.04 eV (3%) in eight cases, harder datasets at 600 eV by up to 0.01 eV (1%) in six, and a self-consistent density by as much in five. The fine mesh's own correction can be 0.2 eV (about 10%), so the path that the coarse one chose may not be quite the lowest. The cell's size wasn't tested. Relaxation volumes come from the coarse mesh, and were up to 12% off for five interstitials, and probably about 20% for copper's vacancy, though one doubtful test gave 50%. A hop that seemed to lie well under the highest had only one single point, which can miss its top.", "doubts": ["Some of these results are doubtful; see the notes after them."], "host": {"name": "Nb₄N₃", "structure": "Nb₄N₃ type, which is rock salt with ordered vacancies on a quarter of the nitrogen sites", "space_group": "I4/mmm (139)", "r²SCAN lattice constants, Å": [4.394, 4.394, 8.611], "r²SCAN bulk modulus, under a uniform stretch with no relaxation, GPa": 301, "supercell": "112 sites, about 12 Å or more from their images", "formation energy, eV per atom": {"r²SCAN": -1.14, "r²SCAN+rVV10": -1.21, "PBEsol": -1.19, "RPBE": -0.85}, "r²SCAN mean Bader charges, e": {"Nb": 1.34, "N": -1.79}}, "traps": "In r²SCAN, the N vacancy binds this guest by 0.83 eV. In r²SCAN, the Nb vacancy binds this guest by 2.77 eV. With vacancies in equilibrium, r²SCAN has at most about 10^-9 of the guests as interstitials at 400 °C. So a measured diffusivity would be that much lower, unless the guest moves faster with vacancies, which wasn't calculated. Such traps lower the effective diffusivity, but not the steady permeation by interstitials.", "values": {"migration barrier in all three dimensions, eV": {"static": {"r²SCAN": 4.12, "r²SCAN+rVV10": 4.19, "PBEsol": 3.9, "RPBE": 3.68}, "with zero-point energies": {"r²SCAN": 4.12, "r²SCAN+rVV10": 4.19, "PBEsol": 3.9, "RPBE": 3.68}}, "agreement": "r²SCAN, r²SCAN+rVV10, PBEsol and RPBE put the lowest static barrier from 3.68 to 4.19 eV, a spread of 12% of r²SCAN's value.", "diffusivity in the fastest direction": {"direction, in r²SCAN at 400 °C": "along [0 0 1]", "log₁₀ D, with D in m²/s": {"100 °C": {"r²SCAN": -61.2, "r²SCAN+rVV10": -62.1, "PBEsol": -58.3, "RPBE": -55.2}, "400 °C": {"r²SCAN": -36.4, "r²SCAN+rVV10": -36.9, "PBEsol": -34.8, "RPBE": -33.1}, "800 °C": {"r²SCAN": -24.9, "r²SCAN+rVV10": -25.2, "PBEsol": -23.9, "RPBE": -22.8}}, "activation energy at 400 °C, eV": {"r²SCAN": 4.12, "r²SCAN+rVV10": 4.19, "PBEsol": 3.9, "RPBE": 3.68}, "log₁₀ D₀ at 400 °C, with D₀ in m²/s": {"r²SCAN": -5.5, "r²SCAN+rVV10": -5.5, "PBEsol": -5.5, "RPBE": -5.5}}, "diffusivity in the slowest direction": {"direction, in r²SCAN at 400 °C": "within the (0 0 1) plane", "log₁₀ D, with D in m²/s": {"100 °C": {"r²SCAN": -61.5, "r²SCAN+rVV10": -62.4, "PBEsol": -58.6, "RPBE": -55.5}, "400 °C": {"r²SCAN": -36.7, "r²SCAN+rVV10": -37.2, "PBEsol": -35.1, "RPBE": -33.4}, "800 °C": {"r²SCAN": -25.2, "r²SCAN+rVV10": -25.5, "PBEsol": -24.2, "RPBE": -23.1}}, "activation energy at 400 °C, eV": {"r²SCAN": 4.12, "r²SCAN+rVV10": 4.19, "PBEsol": 3.9, "RPBE": 3.68}, "log₁₀ D₀ at 400 °C, with D₀ in m²/s": {"r²SCAN": -5.8, "r²SCAN+rVV10": -5.8, "PBEsol": -5.8, "RPBE": -5.8}}, "log₁₀ of the permeability in the fastest direction, in atoms m⁻¹ s⁻¹": {"under Cl₂": {"100 °C": {"r²SCAN": -72.1, "r²SCAN+rVV10": -70.8, "PBEsol": -69.4, "RPBE": -74.1}, "400 °C": {"r²SCAN": -32.0, "r²SCAN+rVV10": -31.3, "PBEsol": -30.5, "RPBE": -33.1}, "800 °C": {"r²SCAN": -13.4, "r²SCAN+rVV10": -13.0, "PBEsol": -12.4, "RPBE": -14.1}}, "under HCl and H₂": {"100 °C": {"r²SCAN": -85.4, "r²SCAN+rVV10": -84.0, "PBEsol": -82.1, "RPBE": -86.5}, "400 °C": {"r²SCAN": -39.6, "r²SCAN+rVV10": -38.8, "PBEsol": -37.8, "RPBE": -40.2}, "800 °C": {"r²SCAN": -18.3, "r²SCAN+rVV10": -17.8, "PBEsol": -17.2, "RPBE": -18.7}}}}, "the lowest form, in r²SCAN": {"form": "The guest lies 2.07 Å from the nearest site, which is one of Nb.", "guest's nearest atoms' distances, Å": {"Nb": [2.51, 2.51, 2.55, 2.55, 2.55, 2.55], "N": [3.05, 3.05, 3.05, 3.05, 3.05, 3.05, 3.05, 3.05, 3.12, 3.12, 3.12, 3.12]}, "guest's Bader charge, e": -0.8, "guest's Bader volume, Å³": 15.3, "quanta of the guest's vibrations, meV": [35, 35, 40], "relaxation volume, Å³": 13.9, "strain energy of the fixed cell, eV": 0.13, "atoms around the guest (x y z from it, Å)": "Nb 0.00 0.00 2.51; Nb 0.00 0.00 -2.51; Nb 2.55 0.00 0.00; Nb 0.00 -2.55 0.00; Nb 0.00 2.55 0.00; Nb -2.55 0.00 0.00; N 2.18 0.00 -2.14; N 0.00 2.18 2.14; N 0.00 -2.18 -2.14; N -2.18 0.00 2.14; N 2.18 0.00 2.14; N 0.00 -2.18 2.14; N 0.00 2.18 -2.14; N -2.18 0.00 -2.14; N 2.21 2.21 0.00; N -2.21 -2.21 0.00; N 2.21 -2.21 0.00; N -2.21 2.21 0.00"}, "the highest saddle for travel in all three dimensions, in r²SCAN": {"on a hop in which": "the guest moves 3.1 Å", "form": "The guest lies 1.44 Å from the nearest site, which is one of Nb. Sites with no atom of their own within 0.7 Å: Nb (1.4 Å from the guest), N (1.6 Å from the guest). An atom of Nb (2.2 Å from the guest) lies off the sites, or shares one. An atom of N (3.8 Å from the guest) lies off the sites, or shares one.", "guest's nearest atoms' distances, Å": {"Nb": [2.2, 2.21, 2.34, 2.43], "N": [2.5, 2.58]}, "guest's Bader charge, e": -0.93, "guest's Bader volume, Å³": 14.2, "quanta of the guest's vibrations across the path, meV": [44, 72], "relaxation volume, Å³": 20.6, "strain energy of the fixed cell, eV": 0.29, "atoms around the guest (x y z from it, Å)": "Nb -1.50 -0.87 -1.35; Nb 1.51 -0.51 1.53; Nb 1.21 1.73 -1.00; Nb -1.06 1.83 1.19; N -1.11 1.99 -1.03; N 1.22 1.84 1.34; Nb 1.17 -2.62 -1.05; Nb -1.06 -2.63 1.25; N 1.17 -2.65 1.22; N -1.07 -2.84 -0.93; Nb 1.11 -0.49 -3.06; Nb 3.33 -0.44 -0.94; Nb -1.05 -0.41 3.30"}, "path": {"about": "These hops can be repeated without end, with any steps between forms that differ by under 0.35 Å, which are taken to have no barrier and aren't listed. Energies here are r²SCAN's with the quicker settings, which can be 0.1 eV or more off, over form A, which is the lowest. A form with no energy wasn't fully relaxed in DFT, and its shape may be a learned potential's.", "forms": {"A": {"energy, eV": 0.0, "form": "The guest lies 2.07 Å from the nearest site, which is one of Nb.", "guest's nearest atoms' distances, Å": {"Nb": [2.51, 2.51, 2.55, 2.55, 2.55, 2.55], "N": [3.05, 3.05, 3.05, 3.05, 3.05, 3.05, 3.05, 3.05, 3.12, 3.12, 3.12, 3.12]}}, "B": {"energy, eV": null, "form": "The guest lies 2.05 Å from the nearest site, which is one of Nb. Site with no atom of its own within 0.7 Å: N (3.1 Å from the guest). An atom of N (5.4 Å from the guest) lies off the sites, or shares one.", "guest's nearest atoms' distances, Å": {"Nb": [2.45, 2.48, 2.5, 2.5, 2.52, 2.53], "N": [3.03, 3.05, 3.06, 3.08, 3.08, 3.09, 3.09, 3.11, 3.12, 3.13, 3.15]}}, "C": {"energy, eV": null, "form": "The guest is on a site of N, 0.07 Å from its centre. An atom of N (3.1 Å from the guest) lies off the sites, or shares one.", "guest's nearest atoms' distances, Å": {"Nb": [2.41, 2.44, 2.49, 2.5, 2.51, 2.51], "N": [3.0, 3.01, 3.03, 3.06, 3.09, 3.1, 3.12, 3.13]}}}, "hops": [{"from": "A", "to": "B", "in which": "an atom of N moves 3.15 Å", "top, eV": 3.06}, {"from": "B", "to": "C", "in which": "the guest moves 3.1 Å", "top, eV": 4.06}, {"from": "C", "to": "B", "in which": "the guest moves 3.1 Å", "top, eV": 4.06}, {"from": "B", "to": "A", "in which": "an atom of N moves 3.15 Å", "top, eV": 3.06}]}, "notes_on_the_results": {"doubts": ["The fixed cell holds 0.29 eV of strain with the highest saddle, and in a larger one its energy would probably be lower by half of that or more.", "So high a barrier has many rival paths, and may be too high."]}, "run_times": ["a perfect crystal, relaxed in r²SCAN in VASP, 3 runs (1 to 7 atoms): 56 to 2,608 s each on 32 vCPUs (AMD EPYC, Intel Xeon).", "a perfect crystal, relaxed in PBEsol in VASP, 2 runs (1 to 7 atoms): 43 to 1,751 s each on 32 vCPUs (AMD EPYC).", "a perfect crystal, relaxed in RPBE in VASP, 2 runs (1 to 7 atoms): 41 to 1,654 s each on 32 vCPUs (AMD EPYC, Intel Xeon).", "a perfect crystal, relaxed in r²SCAN+rVV10 in VASP, 2 runs (1 to 7 atoms): 102 to 1,977 s each on 32 vCPUs (AMD EPYC).", "a reference gas, relaxed in r²SCAN in VASP, with its vibrations, 4 runs (2 atoms): 197 to 351 s each on 16 vCPUs (AMD EPYC).", "a reference gas, relaxed in PBEsol in VASP, with its vibrations, 4 runs (2 atoms): 118 to 195 s each on 16 vCPUs (AMD EPYC).", "a reference gas, relaxed in RPBE in VASP, with its vibrations, 4 runs (2 atoms): 90 to 185 s each on 16 vCPUs (AMD EPYC).", "a reference gas, relaxed in r²SCAN+rVV10 in VASP, with its vibrations, 4 runs (2 atoms): 550 to 1,448 s each on 16 vCPUs (AMD EPYC).", "single points in r²SCAN and r²SCAN+rVV10 in VASP, with Bader charges by critic2, and r²SCAN's levels on the fine mesh, 4 runs (112 to 113 atoms): 3,061 to 13,905 s each on 32 vCPUs (AMD EPYC, Intel Xeon).", "a PBEsol single point in VASP, on the coarse mesh, 4 runs (112 to 113 atoms): 922 to 1,113 s each on 16 vCPUs (AMD EPYC, Intel Xeon).", "a RPBE single point in VASP, on the coarse mesh, 4 runs (112 to 113 atoms): 951 to 1,631 s each on 16 vCPUs (AMD EPYC, Intel Xeon).", "a search for forms and paths with the learned potential PET-OMat-S 1.0, which only proposes structures (113 atoms): 1,518 s on 8 vCPUs (AMD EPYC).", "a search for forms and paths with the learned potential PET-MAD-S 1.6, which only proposes structures (113 atoms): 1,873 s on 8 vCPUs (AMD EPYC).", "the choice of the next runs, with any further paths from the learned potential PET-OMat-S 1.0, 8 runs: 2 to 340 s each on 4 vCPUs (AMD EPYC, Intel Xeon).", "a r²SCAN single point in VASP, to screen a proposed structure, 67 runs (113 atoms): 685 to 1,459 s each on 16 vCPUs (AMD EPYC, Intel Xeon).", "a r²SCAN relaxation in VASP, with the guest's force constants (113 atoms): 3,568 s on 32 vCPUs (AMD EPYC).", "a r²SCAN search for a saddle in VASP, with the guest's force constants and a descent to its ends, 5 runs (113 atoms): 10,283 to 16,596 s each on 32 vCPUs (AMD EPYC, Intel Xeon).", "PBEsol single points in VASP, with and without spin, 2 runs (113 atoms): 2,187 to 4,429 s each on 16 vCPUs (AMD EPYC)."]}